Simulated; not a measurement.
{"formula": "V10Mo", "space_group": "C2/m", "property": "orbital make-up of the electronic states", "method": {"name": "r²SCAN, with Löwdin's projections of the states", "program": "our DFT code", "known_error": "In our tests on 61 crystals, our DFT code and VASP agreed within 0.05 eV on a centre and 1 point on a share nine times in ten, but another choice of orbitals often changes a share by 10 to 60% of itself, and typically moves a centre by 0.1 eV, or by 0.3 for an early metal's d and 0.7 for a metal's p."}, "notes": ["Our DFT code projects the states on free atoms' orbitals, made orthogonal by Löwdin's method, and our own script averages over energy, so counts and shares are approximate.", "A shell's centre is the mean energy of the middle 80% of its filled states, over all its element's atoms, and its marks are the means around their 10% and 90% points. Its count includes its share of the bonds, so a formally empty shell has one too.", "Energies are from the Fermi level, and states are counted down to −17 eV. A shell may have gaps between its marks, so its centre is a mean and needn't be a level. Weight in a distant band can pull a mark far out, and the centre too.", "Densities of states are of both spins, and are converged to about 5%, except beside narrow peaks and in dips. Those at the Fermi level are averaged over about 0.1 eV, so beside a steep edge they take in its tail.", "The rest of the states lies in shells that aren't named, such as most elements' outer s, or in no orbital, as between the atoms. Most metals' empty p shells aren't projected on, so their neighbours' counts and shares take in part of that weight."], "caution": "The crystal's structure or ground state is in some doubt; see the notes after the results.", "structure": {"cell": {"a": 12.349, "b": 4.245, "c": 6.571, "beta": 119.79}, "sites": [["V", "4i", 0.0897, 0, 0.4514], ["V", "4i", 0.1831, 0, 0.9079], ["V", "4i", 0.2763, 0, 0.3705], ["V", "4i", 0.3639, 0, 0.8183], ["V", "4i", 0.4522, 0, 0.2776], ["Mo", "2a", 0, 0, 0]], "relaxed_in": "r²SCAN", "starting_structure": "a guess, made by putting other elements into another crystal's structure, and relaxing or resizing it with learned potentials"}, "values": {"filled_shells": {"V 3d": {"electrons_per_atom": 4.0, "centre_eV": -1.44, "lower_mark_eV": -3.0, "upper_mark_eV": -0.3}, "Mo 4d": {"electrons_per_atom": 5.5, "centre_eV": -2.19, "lower_mark_eV": -3.5, "upper_mark_eV": -0.7}}, "states_at_the_fermi_level_per_eV_per_atom": 1.27, "mean_states_per_eV_per_atom_in_ranges_from_the_fermi_level": {"−1.5 to 0 eV": 1.64, "−0.3 to 0 eV": 1.39, "0 to 0.3 eV": 1.18, "0 to 1.5 eV": 0.75}, "shares_at_the_fermi_level_percent": {"V 3d": 83, "Mo 4d": 3, "the rest": 13}, "states_at_the_fermi_level_per_eV_per_atom_of_its_element": {"V 3d": 1.16, "Mo 4d": 0.46}}, "ground_state": {"method": "r²SCAN", "program": "our DFT code", "energy_above_hull_meV_per_atom": 11, "magnetic_order": "antiferromagnetic", "kind_of_order_is_decided_in_this_method": false}, "notes_on_the_results": {"notes": ["Within 1.5 eV of the Fermi level the density of states, per eV and atom and averaged over about 0.1 eV, is highest (1.77) at −0.40 eV. It stays above half of that from −1.78 to +0.42 eV, which reaches beyond those 1.5 eV. Within 1.5 eV of the Fermi level it is lowest (0.49) at +0.85 eV.", "The remaining notes are on the crystal's structure and ground state.", "The magnetic order is undecided, since the lowest states are too close to rank with confidence. DFT often gives a metal weak moments that the real one lacks, so this one's may not be real."]}, "run_times": {"this_property": ["Our DFT code, r²SCAN single point with density of states (22 atoms, 9×9×9 k-mesh, 17×17×17 k-mesh for the density of states, spin-polarised): 9.3 min on 16 vCPUs (AMD EPYC)."]}}